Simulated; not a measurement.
{"formula": "Hf2Mn7", "space_group": "C2/m", "property": "orbital make-up of the electronic states", "method": {"name": "r²SCAN, with Löwdin's projections of the states", "program": "our DFT code", "known_error": "In our tests on 61 crystals, our DFT code and VASP agreed within 0.05 eV on a centre and 1 point on a share nine times in ten, but another choice of orbitals often changes a share by 10 to 60% of itself, and typically moves a centre by 0.1 eV, or by 0.3 for an early metal's d and 0.7 for a metal's p."}, "notes": ["Our DFT code projects the states on free atoms' orbitals, made orthogonal by Löwdin's method, and our own script averages over energy, so counts and shares are approximate.", "A shell's centre is the mean energy of the middle 80% of its filled states, over all its element's atoms, and its marks are the means around their 10% and 90% points. Its count includes its share of the bonds, so a formally empty shell has one too.", "Energies are from the Fermi level, and states are counted down to −12 eV, or −17 for Hf 5d. A shell may have gaps between its marks, so its centre is a mean and needn't be a level. Weight in a distant band can pull a mark far out, and the centre too.", "Densities of states are of both spins, and are converged to about 5%, except beside narrow peaks and in dips. Those at the Fermi level are averaged over about 0.1 eV, so beside a steep edge they take in its tail.", "The rest of the states lies in shells that aren't named, such as most elements' outer s, or in no orbital, as between the atoms. Most metals' empty p shells aren't projected on, so their neighbours' counts and shares take in part of that weight.", "These states are calculated without spin–orbit coupling, which would split Hf 5d.", "The remaining notes are on the crystal's structure and ground state.", "r²SCAN can give a metal moments that are too large, or that the real one lacks, and can choose the wrong order.", "r²SCAN's large moments on Mn made several metals' volumes over 5% too large in our tests."], "caution": "The crystal's structure or ground state is in some doubt; see the notes after the results.", "structure": {"cell": {"a": 5.08, "b": 8.474, "c": 6.505, "beta": 103.86}, "sites": [["Hf", "4i", 0.425, 0, 0.7485], ["Mn", "2a", 0, 0, 0], ["Mn", "4e", 0.25, 0.25, 0], ["Mn", "8j", 0.1155, 0.1631, 0.35]], "relaxed_in": "r²SCAN", "starting_structure": "a guess, made by putting other elements into another crystal's structure, and relaxing or resizing it with learned potentials"}, "values": {"filled_shells": {"Hf 5d": {"electrons_per_atom": 3.3, "centre_eV": -2.06, "lower_mark_eV": -4.5, "upper_mark_eV": -0.4}, "Mn 3d": {"electrons_per_atom": 5.7, "centre_eV": -2.74, "lower_mark_eV": -4.2, "upper_mark_eV": -0.8}}, "states_at_the_fermi_level_per_eV_per_atom": 0.82, "mean_states_per_eV_per_atom_in_ranges_from_the_fermi_level": {"−1.5 to 0 eV": 0.92, "−0.3 to 0 eV": 0.86, "0 to 0.3 eV": 0.76, "0 to 1.5 eV": 1.07}, "shares_at_the_fermi_level_percent": {"Mn 3d": 61, "Hf 5d": 23, "the rest": 16}, "states_at_the_fermi_level_per_eV_per_atom_of_its_element": {"Hf 5d": 0.83, "Mn 3d": 0.64}}, "ground_state": {"method": "r²SCAN", "program": "our DFT code", "energy_above_hull_meV_per_atom": 58, "magnetic_order": "ferrimagnetic", "kind_of_order_is_decided_in_this_method": false}, "notes_on_the_results": {"notes": ["Within 1.5 eV of the Fermi level the density of states, per eV and atom and averaged over about 0.1 eV, is highest (1.42) at +1.10 eV. Within 1.5 eV of the Fermi level it is lowest (0.71) at +0.15 eV.", "The remaining notes are on the crystal's structure and ground state.", "Another structure of this formula, one built by analogy with a form of Hf₂Co₇, in space group Fmm2, lies 48 meV per atom below the crystal.", "The magnetic order is undecided, since the lowest states are too close to rank with confidence.", "In its magnetic order, a distortion shifts atoms by up to 0.06 Å, which is averaged out in the structure that is given."]}, "run_times": {"this_property": ["Our DFT code, r²SCAN single point with density of states (9 atoms, 384 k-points, 2,816-point k-mesh for the density of states, spin-polarised): 6.9 min on 16 vCPUs (Intel Xeon)."]}}